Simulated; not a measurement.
{"property": "nucleation of a metal on a surface: a small cluster, flat against heaped", "metal": "Re", "atoms": 5, "substrate": "bare AlN(10-10)", "series": ["Re clusters on bare AlN(10-10), by the number of atoms", "Clusters of 5 atoms on bare AlN(10-10), by the metal", "Clusters of 5 Re atoms, by the substrate"], "slab": "The slab was cut from the bulk crystal, with 4 bilayers and a bare, relaxed back. The lowest 2 are held. Its cell has 96 atoms.", "method": "Plane-wave PAW DFT, with a dipole correction, a 2×2 k-mesh and 0.03 eV of Gaussian smearing, from which the energies are extrapolated to none. r²SCAN+rVV10 (cutoff 510 eV) chose the structures. PBEsol (510 eV) and rev-vdW-DF2 (510 eV) relaxed those again wherever they give a value, with no wider search. All are on r²SCAN+rVV10's lattice. In the DFT code each final energy had a search for lower electronic states with collinear spins, which doesn't try every magnetic order. There is no spin–orbit, zero-point or thermal term, and no vibrations were calculated. The free atom is in each method's lowest state, which needn't be the real atom's.", "search": "The learned potentials PET-MAD-S v1.6.0 and PET-OMat-S v1.0.0 (with D3) and a third one relaxed 550 random, grown and altered starts, and any that split or came within 4.3 Å of its periodic image was dropped. r²SCAN+rVV10 at 450 eV on a 1×1 k-mesh shifted off Γ began to relax 23 of their low structures, and went on with 8, of which 3 had the full settings. A potential also chose some of the relaxations' steps, but every structure here ends on DFT's own forces (at most 0.06 eV/Å, or 0.08 in the other relaxed methods). In PBEsol and rev-vdW-DF2 the lone adatom is a lower one, at another site or spin than the one that is printed, from a separate search for its diffusion in the same cell. The clusters had no such search, so that is left out of the agreement on the binding's sign.", "definitions": "A cluster is heaped if an atom sits on top of others, or stands over 1.2 Å above one and clearly further from the slab, so an upright one counts. Any other is called flat, and can be tilted, puckered or even three-dimensional. Either may be a saddle. One under which a bond of the slab has parted counts apart, as reacted. Reactions, alloying and defects weren't searched for. But for their difference, the energies are of the lower of flat and heaped, and a positive binding is a gain.", "known_errors": "This method missed our own marks against measurements. In r²SCAN+rVV10, dimers' binding on metals had a median error of 47% (0.09 eV; always guessing the measured median gives 34%), too strong in 6 of 14, with the right sign in 10 of 11 changes over 0.1 eV. Lone atoms' binding, nearly all on metals, had a median error of 26% (0.53 eV; always guessing the measured median gives 15%), too strong in 21 of 26, with the right sign in 48 of 62 changes over 0.1 eV. Whether the flat cluster of six is the lower gave the observed wetting in 50 of 59 pairs, and wrongly said 'wets' in 9 and 'does not wet' in 0, while guessing that metals alone are wetted gets 50. No nitride, silica or passivated face was among these. A search of twice the effort from another seed, on 25 random pairs of this sort, ended over 0.1 eV lower for 8 of 129 structures and as much higher for 1 (by at most 1.2 eV, or 11% of that one's binding against free atoms). It found 6 forms that the first hadn't, and missed 3. With a denser mesh (and a metal one layer thicker) or a wider sheet, the binding per atom of 12 clusters of four against free atoms moved by at most 0.09 eV (2%). Heaped less flat moved by at most 0.11 eV (10% of its mean size), but for one case whose new search missed the lowest heap, by 2.0 eV.", "doubts": ["Some of these results are doubtful; see the notes after them."], "energies_eV": {"heaped less flat, for the whole cluster (positive if flat is lower)": {"r²SCAN+rVV10": 0.26, "PBEsol": 0.12, "rev-vdW-DF2": 0.14}, "binding per atom, against lone adatoms": {"r²SCAN+rVV10": 2.46, "PBEsol": 2.6, "rev-vdW-DF2": 2.57}, "binding of the last atom, against a lone adatom": {"r²SCAN+rVV10": 3.03, "PBEsol": 3.32, "rev-vdW-DF2": 3.17}, "energy per atom over the bulk metal": {"r²SCAN+rVV10": 2.77, "PBEsol": 2.78, "rev-vdW-DF2": 2.62}, "binding per atom, against free atoms": {"r²SCAN+rVV10": 5.19, "PBEsol": 6.01, "rev-vdW-DF2": 5.47}, "binding against two clusters, of 3 and 2 atoms": {"r²SCAN+rVV10": 2.96, "PBEsol": 3.36, "rev-vdW-DF2": 3.11}}, "agreement_on_the_sign": {"heaped less flat, for the whole cluster (positive if flat is lower)": "all 3 methods agree"}, "structures_in_r²SCAN+rVV10": {"surface_cell_ang": [[10.56, 0.0], [-4.69, 8.77]], "flat": {"shape": "planar", "raised_atoms": 0, "distances_between_neighbours_ang": [2.16, 2.21, 2.46, 2.47, 2.75, 2.8], "each_atom's_nearest_in_the_slab_ang": ["Al 2.64, Al 2.71", "N 1.95", "N 2.00", "N 2.11", "N 1.98"], "heights_over_the_clean_slab's_highest_atom_but_H_ang": [2.35, 1.68, 1.81, 1.95, 1.72], "largest_move_of_a_slab_atom_but_H_ang": 0.46, "bader_charge_e": -0.47, "atoms'_Hirshfeld_moments_muB": [1.2, -0.3, 0.0, 1.0, 0.9], "moment_of_the_cell_muB": 3.0, "highest_filled_and_lowest_empty_level_on_the_mesh_from_the_vacuum_eV": [-4.67, -4.29], "binding_within_the_cluster_lifted_off_and_frozen_eV": 13.71, "binding_of_that_frozen_cluster_to_the_slab_eV": 12.23, "distance_to_its_periodic_image_ang": 5.2, "atoms_from_its_middle_ang": ["Re 0.16 0.09 0.45", "Re -2.10 1.60 -0.22", "Re 0.06 -2.61 -0.09", "Re 1.95 -1.55 0.05", "Re -0.07 2.46 -0.18"], "nearest_slab_atoms_ang": ["N -2.17 0.83 -2.01", "N 0.55 2.30 -2.06", "N 0.18 -3.63 -1.81", "N 2.89 -2.11 -1.76", "Al 1.36 0.59 -1.85", "Al -1.16 -0.79 -1.75", "Al -3.57 3.46 -1.73", "Al -1.12 2.14 -2.87", "Al 1.25 -2.31 -2.74", "Al -0.91 4.95 -1.79", "Al -3.90 0.62 -2.73", "Al -1.50 -3.77 -2.68", "Al 1.68 3.61 -2.74", "N -2.01 3.79 -2.79", "N 0.37 -0.65 -2.86"]}, "heaped": {"shape": "three-dimensional", "raised_atoms": 1, "distances_between_neighbours_ang": [2.26, 2.28, 2.28, 2.46, 2.47, 2.48, 2.77, 2.78], "each_atom's_nearest_in_the_slab_ang": ["N 2.17", "N 2.24, Al 2.53", "N 2.23, Al 2.53", "N 2.19", "Al 4.29"], "heights_over_the_clean_slab's_highest_atom_but_H_ang": [1.75, 2.14, 2.13, 1.76, 3.8], "largest_move_of_a_slab_atom_but_H_ang": 0.39, "bader_charge_e": 0.14, "atoms'_Hirshfeld_moments_muB": [0.0, 0.0, 0.0, 0.0, -0.1], "moment_of_the_cell_muB": -1.0, "highest_filled_and_lowest_empty_level_on_the_mesh_from_the_vacuum_eV": [-3.97, -3.46], "binding_within_the_cluster_lifted_off_and_frozen_eV": 16.16, "binding_of_that_frozen_cluster_to_the_slab_eV": 9.51, "distance_to_its_periodic_image_ang": 7.4, "atoms_from_its_middle_ang": ["Re 1.59 -0.60 -0.57", "Re -1.64 0.45 -0.17", "Re 0.55 1.61 -0.19", "Re -0.41 -1.65 -0.56", "Re -0.10 0.20 1.49"], "nearest_slab_atoms_ang": ["N 2.62 -1.61 -2.20", "N -0.15 -3.12 -2.16", "N 0.35 2.57 -2.19", "N -2.39 1.13 -2.17", "Al 1.21 0.93 -2.54", "Al -1.50 -0.50 -2.52", "Al 0.98 -1.87 -3.11", "N 0.09 -0.25 -3.42", "Al 3.78 -0.44 -3.11", "Al -1.79 -3.41 -3.09"]}}, "lone_adatom": {"binding_against_the_free_atom_eV": {"r²SCAN+rVV10": 2.72, "PBEsol": 3.41, "rev-vdW-DF2": 2.89}, "in_r²SCAN+rVV10": {"each_atom's_nearest_in_the_slab_ang": ["N 2.00"], "heights_over_the_clean_slab's_highest_atom_but_H_ang": [1.56], "largest_move_of_a_slab_atom_but_H_ang": 0.32, "bader_charge_e": -0.24, "atoms'_Hirshfeld_moments_muB": [2.8], "moment_of_the_cell_muB": 3.0, "highest_filled_and_lowest_empty_level_on_the_mesh_from_the_vacuum_eV": [-4.33, -3.11]}}, "free_atom's_unpaired_electrons": {"r²SCAN+rVV10": 5.0, "PBEsol": 5.0, "rev-vdW-DF2": 5.0, "HSE06+D3(BJ)": 5.0}, "bulk_metal_cohesive_energy_eV": {"r²SCAN+rVV10": 7.96, "PBEsol": 8.79, "rev-vdW-DF2": 8.08}, "clean_slab_in_r²SCAN+rVV10": {"band_edges_from_the_vacuum_on_a_2x2_mesh_through_Gamma_eV": [-5.83, -2.68]}, "other_runs": "Those of the lone adatom, the clean slab and the other references are in this pair's record of two atoms, and each smaller cluster's in its own.", "notes_on_the_results": {"doubts": ["With 5 Re a learned potential gave a lower structure that came too near its periodic image, such as an endless chain, so a larger cell may hold a lower and longer shape.", "The program questioned the state or energy of the flat cluster of 4 in HSE06+D3(BJ) (dispersion_reference_change) and the heaped cluster of 4 in HSE06+D3(BJ) (dispersion_reference_change)."]}, "run_times": ["relaxations with a learned potential, and not DFT, 5 runs (101 atoms): 2 to 24 s each on one shared H100.", "search for a cluster's structures on the learned potential PET-MAD-S v1.6.0 (101 atoms): 851 s on 8 vCPUs (AMD EPYC).", "search for a cluster's structures on the learned potential PET-OMat-S v1.0.0 (101 atoms): 474 s on 8 vCPUs (Intel Xeon).", "r²SCAN+rVV10 points of a first look at a cluster, in the DFT code, 11 runs (101 atoms): 14 to 28 s each on one H100.", "r²SCAN+rVV10 points of a first look at a cluster (first steps chosen on PET-OMat-S v1.0.0, corrected to them), in the DFT code, 6 runs (101 atoms): 22 to 29 s each on one H100.", "r²SCAN+rVV10 points of a first look at a cluster (first steps chosen on PET-MAD-S v1.6.0, corrected to them), in the DFT code, 6 runs (101 atoms): 24 to 34 s each on one H100.", "r²SCAN+rVV10 points that relax a cluster (first steps chosen on PET-MAD-S v1.6.0, corrected to them), in the DFT code, 3 runs (101 atoms): 20 to 40 s each on one H100.", "r²SCAN+rVV10 points that relax a cluster, in the DFT code, 2 runs (101 atoms): 12 to 24 s each on one H100.", "r²SCAN+rVV10 points that relax a cluster (first steps chosen on PET-OMat-S v1.0.0, corrected to them), in the DFT code, 3 runs (101 atoms): 39 to 51 s each on one H100.", "r²SCAN+rVV10 points that relax a cluster, with the search for lower states (first steps chosen on PET-MAD-S v1.6.0, corrected to them), in the DFT code, 2 runs (101 atoms): 28 to 149 s each on one H100.", "r²SCAN+rVV10 points that relax a cluster, with the search for lower states (first steps chosen on PET-OMat-S v1.0.0, corrected to them), in the DFT code (101 atoms): 68 s on one H100.", "PBEsol points that relax a cluster, with the search for lower states (first steps chosen on PET-MAD-S v1.6.0, corrected to them), in the DFT code (101 atoms): 74 s on one H100.", "rev-vdW-DF2 points that relax a cluster, with the search for lower states (first steps chosen on PET-MAD-S v1.6.0, corrected to them), in the DFT code (101 atoms): 75 s on one H100.", "r²SCAN+rVV10 single points of a cluster lifted off its slab, with the search for lower states, in the DFT code, 2 runs (5 atoms): 25 to 29 s each on one H100.", "PBEsol points that relax a cluster, with the search for lower states (first steps chosen on PET-OMat-S v1.0.0, corrected to them), in the DFT code (101 atoms): 43 s on one H100.", "rev-vdW-DF2 points that relax a cluster, with the search for lower states (first steps chosen on PET-OMat-S v1.0.0, corrected to them), in the DFT code (101 atoms): 42 s on one H100."]}